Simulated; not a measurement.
{"formula": "FrSb2", "space_group": "C2/m", "property": "orbital make-up of the electronic states", "method": {"name": "r²SCAN+rVV10, with Löwdin's projections of the states", "program": "our DFT code", "known_error": "In our tests on 61 crystals, our DFT code and VASP agreed within 0.05 eV on a centre and 1 point on a share nine times in ten, but another choice of orbitals often changes a share by 10 to 60% of itself, and typically moves a centre by 0.1 eV, or by 0.3 for an early metal's d and 0.7 for a metal's p."}, "notes": ["Our DFT code projects the states on free atoms' orbitals, made orthogonal by Löwdin's method, and our own script averages over energy, so counts and shares are approximate.", "A shell's centre is the mean energy of the middle 80% of its filled states, over all its element's atoms, and its marks are the means around their 10% and 90% points. Its count includes its share of the bonds, so a formally empty shell has one too.", "Energies are from the valence-band top, and states are counted down to −17 eV. A shell may have gaps between its marks, so its centre is a mean and needn't be a level. Weight in a distant band can pull a mark far out, and the centre too.", "The shares of the highest filled and the lowest empty state are means over any states that are degenerate with them. Those within 0.3 eV can differ, since a flatter band nearby can outweigh that state.", "The rest of the states lies in shells that aren't named, such as most elements' outer s, or in no orbital, as between the atoms. Most metals' empty p shells aren't projected on, so their neighbours' counts and shares take in part of that weight.", "These states are calculated without spin–orbit coupling, which would split Sb 5p.", "The remaining notes are on the crystal's structure and ground state.", "Nearly all the compounds of Fr from which the hull is built are copies of like elements' compounds, so a missing competing phase is likelier than usual.", "Without spin–orbit coupling, a narrow gap in r²SCAN+rVV10 of a compound of Sb, Te, Hg or Tl can be too wide as well as too narrow."], "values": {"filled_shells": {"Sb 5s": {"electrons_per_atom": 1.8, "centre_eV": -9.06, "lower_mark_eV": -11.5, "upper_mark_eV": -5.1}, "Sb 5p": {"electrons_per_atom": 3.5, "centre_eV": -2.43, "lower_mark_eV": -6.5, "upper_mark_eV": -0.7}}, "shares_within_0.3_eV_of_the_valence_band_top_percent": {"Sb 5p": 89, "the rest": 11}, "shares_within_0.3_eV_of_the_conduction_band_bottom_percent": {"Sb 5p": 60, "Sb 5s": 14, "the rest": 26}, "shares_of_the_highest_filled_state_percent": {"Sb 5p": 94, "the rest": 5}, "shares_of_the_lowest_empty_state_percent": {"Sb 5p": 46, "Sb 5s": 24, "the rest": 31}}, "structure": {"cell": {"a": 14.881, "b": 4.197, "c": 8.876, "beta": 105.97}, "sites": [["Fr", "4i", 0.1656, 0, 0.2016], ["Sb", "4i", 0.0909, 0, 0.609], ["Sb", "4i", 0.4357, 0, 0.1927]], "relaxed_in": "r²SCAN+rVV10", "starting_structure": "a guess, made by putting other elements into another crystal's structure, with its cell estimated from like compounds, by learned potentials and a fit to DFT's volumes"}, "ground_state": {"method": "r²SCAN+rVV10", "program": "our DFT code", "energy_above_hull_meV_per_atom": 0, "magnetic_order": "none"}, "run_times": {"this_property": ["Our DFT code, r²SCAN+rVV10 single point with density of states (6 atoms, 196 k-points, 1,372-point k-mesh for the density of states): 42 s on 16 vCPUs (AMD EPYC)."]}}